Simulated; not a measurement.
{"series": "Adsorption of MeCHO on bare oxides", "what_changes": "the oxide", "about": "These values are gathered from the members' own records, and the series may have further members that aren't given here. A pair of members is compared in the methods that have both. The methods disagree on it if two put it in opposite orders, each by more than any stated margin, and it's otherwise too close to tell if one is within that margin. Signs are counted likewise. A percentage is null where the mean size is within the margin. Agreement between methods doesn't show that they're right.", "quantities": [{"quantity": "adsorption energy, in eV", "methods_and_checks": ["Plane-wave PAW DFT, with one adsorbate in a periodic slab's cell. A learned potential proposed the poses, r²SCAN+rVV10 relaxed the best, and the other functionals took its lowest structure, which they relaxed again on metals and left as it was elsewhere, so another form may be lower in them. Each value is for the lowest structure found in which the adsorbate stays whole, counted from the clean slab and the free adsorbate, and is negative for binding. A member that reacted in every start, or in effect in its lowest structure, is missing. Reactions weren't searched for and no barrier was calculated, so a member with no remark on a lower product may be only metastable too. Members can also differ in their cell, as each one's coverage shows, and unlike surfaces in their slab's thickness and in how fully they're ended."], "members": [{"member": "bare Cu₂O(111)", "note": "0.8 per nm²; O bonded to the surface's Cu at 1.87 Å; counted from a metastable form of the clean slab; its own record has a doubt", "r²SCAN+rVV10": -1.19, "rev-vdW-DF2": -1.08, "RPBE-D3": -0.94, "HSE06-D3": -1.19, "ωB97M-V": -1.29}, {"member": "bare α-MoO₃(010)", "note": "0.8 per nm²; no bond to the surface; the search also met a lower product of a reaction, at -1.22 eV in r²SCAN+rVV10", "r²SCAN+rVV10": -0.5, "rev-vdW-DF2": -0.35, "RPBE-D3": -0.29, "HSE06-D3": -0.36, "ωB97M-V": -0.47}, {"member": "bare monoclinic WO₃(001)", "note": "0.9 per nm²; O bonded to the surface's W at 2.26 Å", "r²SCAN+rVV10": -1.31, "rev-vdW-DF2": -1.1, "RPBE-D3": -0.79, "HSE06-D3": -1.07, "ωB97M-V": -1.27}], "agreement": {"margin": 0.05, "all methods": {"on_each_member's_sign": {"agree": 3, "disagree": 0}, "on_each_pair's_order": {"agree": 2, "disagree": 1}}, "rev-vdW-DF2 against r²SCAN+rVV10": {"on_each_member's_sign": {"agree": 3, "disagree": 0}, "on_each_pair's_order": {"agree": 2, "disagree": 0, "too_close_to_tell": 1}, "mean_difference": 0.157, "mean_absolute_difference_as_percent_of_the_mean_size": 15.7, "mean_absolute_difference_in_changes_between_members_as_percent_of_their_mean_size": 12.3}, "RPBE-D3 against r²SCAN+rVV10": {"on_each_member's_sign": {"agree": 3, "disagree": 0}, "on_each_pair's_order": {"agree": 2, "disagree": 1}, "mean_difference": 0.327, "mean_absolute_difference_as_percent_of_the_mean_size": 32.7, "mean_absolute_difference_in_changes_between_members_as_percent_of_their_mean_size": 38.3}, "HSE06-D3 against r²SCAN+rVV10": {"on_each_member's_sign": {"agree": 3, "disagree": 0}, "on_each_pair's_order": {"agree": 2, "disagree": 1}, "mean_difference": 0.127, "mean_absolute_difference_as_percent_of_the_mean_size": 12.7, "mean_absolute_difference_in_changes_between_members_as_percent_of_their_mean_size": 29.6}, "ωB97M-V against r²SCAN+rVV10": {"on_each_member's_sign": {"agree": 3, "disagree": 0}, "on_each_pair's_order": {"agree": 2, "disagree": 0, "too_close_to_tell": 1}, "mean_difference": -0.01, "mean_absolute_difference_as_percent_of_the_mean_size": 5.7, "mean_absolute_difference_in_changes_between_members_as_percent_of_their_mean_size": 17.3}}}]}